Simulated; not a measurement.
{"property": "binding of a point defect to a dislocation", "host": "Al", "host_structure": "fcc", "dislocation": "1/2⟨110⟩ edge dislocation", "burgers_vector": "1/2⟨110⟩, 2.84 Å long", "line": "⟨112⟩", "glide_plane": "{111}", "defect": "Os in place of Al", "series": ["Substitutes for Al, and its vacancy, at the 1/2⟨110⟩ edge dislocation in Al, by defect", "Os in place of Al at the dislocations of Al, by dislocation", "Substitutional Os at the 1/2⟨110⟩ edge dislocation in fcc elements, by host"], "definition": "The defect's energy in the perfect crystal less that at its best place found at the core, each over the same cell without it, so that a positive value means attraction. The defect is defined by the atoms added and removed, and may take any shape.", "cell": "A periodic cell of 744 atoms, 9.8 Å long along the line, has two straight dislocations of opposite sign. Each lies 25 Å from the nearest other, and the cell was strained to cancel its mean normal stresses across the line, which leaves shear stresses of up to 0.4 GPa. Like dislocations repeat every 44 Å on a glide plane, which makes a split or spread core narrower than a lone one. One dislocation takes the defect.", "method": "Plane-wave PAW DFT in our DFT code, at 0 K, with no vibrations or spin–orbit coupling. Every run has a cutoff of 330 eV (the middle of its fade, and below the program's default for many elements) and Gaussian smearing of 0.25 eV. PBEsol relaxed the structures, at its own lattice. The values in r²SCAN and RPBE are single points on those, scaled to each one's own volume. Each supercell's energy follows our DFT code's search for lower electronic states, magnetic ones included. The reference is a perfect supercell of 288 atoms with the same length along the line. Forces are under 0.02 eV/Å, with the atoms over 11 Å across the line from the defect held, on a 1×1×2 k-mesh that is shifted by a quarter step. Half-shifted meshes of 2×2×7 and 3×3×7 in the two cells, run from the same moments with no new search, change PBEsol's binding by -0.05 eV, which is added to each method's value. They also decide between places within 0.08 eV.", "search": "At the core the learned potential PET-MAD made 45 relaxations, from unlike sites and from random leaps. DFT relaxed 6 structures: the lowest of those and some sites picked for their strain or bonding. The perfect crystal was searched likewise, with 1 in DFT.", "known_errors": "This kind of calculation narrowly missed its check against measurements. r²SCAN gave 9 of 13 bindings within a factor of 1.5 (median error 18%), while H in Al, N in Fe, O in Ta and Ag in Al were 36 to 70% too weak. Differences between like cases had 13 of 16 signs right, but a median error of 53%, where 50% was allowed. That covers only the hosts Al, Fe, Ni, Cu, Ag, Ta and W. In a test with embedded-atom potentials, this cell bound a vacancy 16% more strongly in Al and 26% more strongly in Cu than a cell over twice as wide. In 5 DFT repeats, a line at least half as long again changed the binding by 0.015 eV (3%) on average. In 11 random cases, a search twice as wide and from another seed changed none by over 0.03 eV (3%). On nine bindings in Al, Cu, Mo and W, eight of them in smaller cells, r²SCAN in VASP differed by 0.012 eV (2%) on average, and by at most 0.035 eV (9%). On 27 in Al, Nb and Ta it differed by 0.029 eV (4%) on average, and most for Fe, whose moments differed too: by 0.12 eV (14%) in Ta, and by 0.23 eV in Nb, where our DFT code found no binding. In 58 tests of r²SCAN, PBEsol and RPBE on small cells, these settings gave forces within 0.5% of those at 600 eV with the default cores.", "binding_energy_eV": {"PBEsol": 0.22, "r²SCAN": 0.19, "RPBE": 0.22}, "agreement": "All find attraction. They span 0.03 eV, or 14% of their mean size.", "by_place": {"about": "PBEsol's binding at each unlike place that it relaxed, on the relaxations' mesh, plus the finer meshes' change of the best place's binding. So the other rows can be 0.1 eV off.", "columns": ["x from the core's middle (Å)", "y", "the clean site's volume (% over the crystal's)", "nearest atoms", "binding (eV)"], "rows": [[4.6, -1.1, -1.9, "11 Al at 2.61–2.80 Å", 0.22], [3.2, -1.2, -2.0, "11 Al at 2.60–2.80 Å", 0.22], [-0.7, -1.2, -1.4, "11 Al at 2.59–2.86 Å", 0.1], [3.3, -3.4, -2.4, "12 Al at 2.66–2.84 Å", 0.06], [3.4, -12.7, 0.0, "12 Al at 2.74–2.77 Å", 0.03, "between the dislocations"], [-2.3, 1.5, 8.0, "12 Al at 2.64–2.98 Å", -0.43]]}, "structures_in_PBEsol": {"about": "Of the main states. Atoms are given in Å from the guest, with z along the line, and at the core y normal to {111}. The crystal's nearest neighbours are 2.84 Å apart. A Löwdin charge depends on its basis, and suits only a comparison of the two places.", "clean_core": {"atoms_unlike_the_crystal's_by_common_neighbour_analysis_in_4.92_ang_of_line": {"hcp": 7, "other": 8}}, "at_the_core": {"ang_from_the_core's_middle": 4.7, "side": "the extra half-plane's (compressed)", "clean_site's_Voronoi_volume_percent_over_the_crystal's": -1.9, "nearest_atoms": "11 Al at 2.61–2.80 Å", "ang_off_its_site": 0.13, "host_atoms_that_moved_over_0.3_bonds": 0, "Lowdin_charge_e": 0.13, "moment_added_to_the_cell_muB": 0.0, "atoms": ["Os 0.00 0.00 0.00", "Al -2.60 0.16 -0.07", "Al 2.60 0.31 0.09", "Al 1.42 -2.10 -0.74", "Al -1.32 0.17 2.30", "Al 1.29 0.24 -2.32", "Al -1.28 -2.22 -0.75", "Al 0.69 2.39 1.05", "Al 0.06 -2.16 1.66", "Al -0.73 2.33 -1.25", "Al -1.31 -0.01 -2.46", "Al 1.32 0.13 2.47", "Al -2.54 2.53 1.33", "Al 2.34 2.64 -1.47", "Al -2.69 -2.29 1.69", "Al 2.84 -2.12 1.75", "Al 0.08 -2.26 -3.28"]}, "in_the_perfect_crystal": {"nearest_atoms": "12 Al at 2.75–2.76 Å", "ang_off_its_site": 0.0, "host_atoms_that_moved_over_0.3_bonds": 0, "Lowdin_charge_e": 0.17, "moment_added_to_the_cell_muB": 0.0, "atoms": ["Os 0.00 0.00 0.00", "Al 0.00 -2.24 1.59", "Al 2.75 0.00 0.00", "Al -1.38 -2.24 -0.80", "Al 1.37 -2.25 -0.80", "Al -2.76 0.00 -0.01", "Al 1.38 0.01 2.39", "Al 1.38 2.25 0.80", "Al 0.00 2.25 -1.60", "Al -1.37 0.01 2.39", "Al -1.37 2.26 0.80", "Al 1.37 0.00 -2.40", "Al -1.38 0.00 -2.40", "Al 2.87 -2.33 1.65", "Al -2.86 2.34 -1.65", "Al -2.87 -2.33 1.65", "Al 2.87 2.34 -1.66", "Al 0.00 2.33 3.33", "Al 0.00 -2.32 -3.34"]}}, "run_times": ["PBEsol relaxation of the host alone in the dipole's cell, with a search for lower electronic states, in our DFT code (744 atoms): 41 s on one H100.", "a search of a defect's sites and shapes, with the learned potential PET-MAD, 2 runs (288 to 744 atoms): 99 to 269 s each on 16 vCPUs (Intel Xeon).", "PBEsol relaxation of the defect in the dipole's cell, with a search for lower electronic states, in our DFT code, 6 runs (744 atoms): 49 to 55 s each on one H100.", "PBEsol single point of the host alone in the dipole's cell, on a finer mesh, in our DFT code (744 atoms): 31 s on one H100.", "PBEsol single point of the defect in the dipole's cell, on a finer mesh, in our DFT code, 2 runs (744 atoms): 34 s each on one H100.", "r²SCAN single point of the defect in the dipole's cell, with a search for lower electronic states, in our DFT code (744 atoms): 61 s on one H100.", "r²SCAN single point of the host alone in the dipole's cell, with a search for lower electronic states, in our DFT code (744 atoms): 47 s on one H100.", "RPBE single point of the defect in the dipole's cell, with a search for lower electronic states, in our DFT code (744 atoms): 41 s on one H100.", "RPBE single point of the host alone in the dipole's cell, with a search for lower electronic states, in our DFT code (744 atoms): 30 s on one H200.", "PBEsol relaxation of the host alone in the perfect supercell, with a search for lower electronic states, in our DFT code (288 atoms): 209 s on 8 vCPUs (AMD EPYC).", "PBEsol relaxation of the defect in the perfect supercell, with a search for lower electronic states, in our DFT code (288 atoms): 14 s on one H100.", "PBEsol single point of the host alone in the perfect supercell, on a finer mesh, in our DFT code (288 atoms): 161 s on 32 vCPUs (AMD EPYC).", "PBEsol single point of the defect in the perfect supercell, on a finer mesh, in our DFT code (288 atoms): 14 s on one H100.", "r²SCAN single point of the defect in the perfect supercell, with a search for lower electronic states, in our DFT code (288 atoms): 15 s on one H100.", "r²SCAN single point of the host alone in the perfect supercell, with a search for lower electronic states, in our DFT code (288 atoms): 309 s on 8 vCPUs (AMD EPYC).", "RPBE single point of the defect in the perfect supercell, with a search for lower electronic states, in our DFT code (288 atoms): 11 s on one H100.", "RPBE single point of the host alone in the perfect supercell, with a search for lower electronic states, in our DFT code (288 atoms): 231 s on 8 vCPUs (AMD EPYC)."]}